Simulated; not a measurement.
{"property": "local vibrational modes of a defect", "host": "wurtzite AlN", "formula": "AlN", "defect": "B on a site of Al", "symbol": "B_Al", "charge": "0", "space_group_of_the_host": "P6_3mc", "series": ["Local modes of an atom on a site of Al in wurtzite AlN", "Local modes of B_Al in wurtzite AlN, by charge", "Local modes of B_Al(0) across hosts"], "method": "Every value is calculated by DFT, and not measured, in the plane-wave PAW program VASP 6.6.1, and is in the meta-GGA r²SCAN unless it's under another method's name. The cell has 72 sites, on the lattice of r²SCAN in our DFT code, with one mean-value k-point, a cutoff of 500 eV and the PAW files Al, B_GW and N_GW_new. Each run began with a rough one in PBEsol. The form and spin that it starts from were the lowest at this charge in HSE06, in a search of many sites, shapes and spins in our DFT code, on an earlier build, in which this charge is stable for some Fermi levels. That leaves out states whose carrier spreads into the host's bands. Such a search misses a lower form in about 4% of cases. r²SCAN relaxed that start, and moved the light atom (B#1) by ±0.02 Å along three axes. The other force constants began as the perfect supercell's in r²SCAN, with guessed springs for new bonds. Those that a local mode needs were then calculated, by further moves along it, until at least 95% of it lay along calculated moves. That analysis is by our own code. To compare methods, the screened hybrid HSE06 and the GGAs PBEsol and RPBE were each set to relax the defect in that cell, and to move one light atom there along its stiffest axis. All keep that one lattice. Each method's own would change its values. There is no dispersion term, spin–orbit coupling, temperature or zero-point expansion of the lattice.", "lab_check": "For modes of heavier atoms, r²SCAN passed a check against 45 measured lines in semiconductors, with none in an oxide. It found no mode for one. Its harmonic values of the rest were 2.0% off on average and 9% at worst, and its changes between defects in one host were 8% off, with the right sign in 269 of the 270 that were over 3%. HSE06 was about 2% off, and PBEsol and RPBE 3 to 4% too low. Over both H and heavier atoms, 45 isotope shifts were 4.6% off. Most of the measured lines were read in abstracts, reviews and tables, and no mode in a gap of the host's bands was among them.", "known_error": "In 95 defects in oxides, nitrides and other crystals with wide gaps, a cell of about twice this size changed local modes by 0.5% on average and 2.6% at most, but for one that relaxed otherwise. A 2×2×2 k-mesh changed those of about 120 defects by 0.2% on average and 3% at most. Harder PAW files at 950 eV changed 115 defects' modes by 0.5% on average and 7% at most. Moving every atom changed three defects' by at most 0.2%. A mode near a band's edge can count as local in one cell and not in another, and one can be missed if it's weakly localised, above all in a gap, or if it lies mostly on a displaced neighbour. Under 1,000 cm⁻¹ HSE06's values, which come from its forces, are now and then rough. ", "definitions": "A local mode here lies outside the perfect crystal's phonon bands (over 1% above their top, or in a gap and 2.5% clear of them), and has at least 30% of its kinetic energy on the light atoms and their neighbours. The defect's other atoms may have modes of their own, which are given apart, and only where they were calculated and lie over 2% above the bands. The point group is that of the atoms within about 3 Å of the defect, to 0.05 Å. Modes that it makes degenerate are given as one, at their mean, since the cell's shape and its k-points can split them, and can lower the point group too. Wavenumbers are harmonic unless they're called anharmonic, and are for each element's commonest isotope. Whether a mode shows in infrared absorption or Raman scattering isn't calculated. A light atom's force constants and own wavenumbers are with every other atom held, along its three principal axes, and aren't lines of a spectrum. Its quartiles are those of the wavenumbers among which its kinetic energy along that axis is shared once all atoms move. Inside the host's bands these are rough, since they rest mostly on the perfect crystal's force constants, and are no sharp lines. A small v is a vacancy.", "structure_in_r²SCAN": {"shape": "One B lies on a 4-fold site of Al, with 4 N at 1.66 to 1.69 Å.", "point_group": "C3v", "atoms_Å": {"B#1": "0.000 0.000 0.000", "N#2": "0.001 0.001 1.663", "N#3": "-1.377 -0.796 -0.555", "N#4": "1.377 -0.798 -0.555", "N#5": "0.001 1.592 -0.555"}, "largest_force_left_eV/Å": 0.004}, "electrons_in_r²SCAN": {"net_spin_μB": 0, "least_gap_within_one_spin_at_the_k_point_eV": 5.86, "energies_of_other_net_spins_above_it_unrelaxed_eV": {"2 μB": 5.82}}, "top_of_the_host's_phonon_bands_in_r²SCAN": "898 cm⁻¹, from the force constants of a perfect cell of 160 sites. Those lack the long-range field of the longest longitudinal optical waves, which may lie higher, or in a gap. Without that field a gap among the optical bands can also close, and a mode in it then isn't listed.", "local_modes": "In r²SCAN none was found about B#1, whose motion is shared among the host's own modes, or only weakly localised.", "light_atoms_in_r²SCAN": [{"atom": "B#1", "neighbours_Å": {"N#2": 1.663, "N#3": 1.685, "N#4": 1.686, "N#5": 1.686}, "principal_axes": [{"axis": "0.01 0.00 1.00", "force_constant_eV/Å²": 16.1, "own_wavenumber_cm⁻¹": 631, "quartiles_cm⁻¹": [530, 590, 760]}, {"axis": "1.00 0.04 -0.01", "force_constant_eV/Å²": 14.8, "own_wavenumber_cm⁻¹": 605, "quartiles_cm⁻¹": [520, 550, 710]}, {"axis": "-0.04 1.00 0.00", "force_constant_eV/Å²": 14.7, "own_wavenumber_cm⁻¹": 603, "quartiles_cm⁻¹": [520, 520, 710]}]}], "own_wavenumber_of_B#1_along_its_stiffest_axis": {"by_method_cm⁻¹": {"r²SCAN": 631, "HSE06": 659, "PBEsol": 650, "RPBE": 645, "r²SCAN with harder PAW files at 950 eV": 637}, "methods'_range_as_%_of_their_mean": 4.5}, "bonds_by_method_Å": {"mean from B#1 to N#2, N#3, N#4 and N#5": {"r²SCAN": 1.68, "HSE06": 1.672, "PBEsol": 1.664, "RPBE": 1.669, "r²SCAN with harder PAW files at 950 eV": 1.679}}, "host_crystal": {"primitive_cell_Å": ["3.1071 0.0000 0.0000", "-1.5536 2.6908 0.0000", "0.0000 0.0000 4.9789"], "supercell_matrices": {"72 sites": [[-3, -1, -1], [3, 1, -1], [0, -3, 1]]}}, "run_times": ["r²SCAN relaxation, force constants and local modes, in VASP, in the small cell (72 atoms): 1,127 s on 16 vCPUs (AMD EPYC).", "HSE06 relaxation and displacements, in VASP, in the small cell (72 atoms): 437 s on 16 vCPUs (AMD EPYC).", "PBEsol relaxation and displacements, in VASP, in the small cell (72 atoms): 123 s on 16 vCPUs (AMD EPYC).", "RPBE relaxation and displacements, in VASP, in the small cell (72 atoms): 172 s on 16 vCPUs (AMD EPYC).", "r²SCAN relaxation and displacements, in VASP, in the small cell, with harder PAW files at 950 eV (72 atoms): 648 s on 16 vCPUs (Intel Xeon).", "r²SCAN single point at another spin, in VASP, in the small cell (72 atoms): 67 s on 16 vCPUs (AMD EPYC)."]}